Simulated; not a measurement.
{"formula": "GeTa2Te4", "space_group": "P2_1/c", "property": "band gap", "method": {"name": "HSE06, without phonons or spin–orbit coupling, but for the values that name the coupling", "program": "dft", "known_error": "In our tests on 27 semiconductors to which it gave under 1 eV, HSE06 missed the measured gap by 0.2 eV on average."}, "notes": ["HSE06's band edges were sought on its k-mesh, at points where the ground state's bands lie at or near their edges, and where its own levels pointed to a narrower gap. So a place that symmetry doesn't fix is usually taken from those bands, and is only rough.", "The change that spin–orbit coupling makes to the gap is from HSE06 made self-consistent with it.", "The gap with the coupling is the one to compare with measurement.", "In our tests on 16 gaps under 4 eV, HSE06 with the coupling was 0.2 eV narrower than measured on average, and it can be 1 eV narrower in an ionic crystal.", "Coordinates of k are in the reciprocal axes of the conventional cell."], "caution": "Some of these results are doubtful; see the notes after them.", "values": {"band_gap_eV": 0.13, "gap_type": "indirect", "valence_top_at": "Γ", "conduction_bottom_at": "near k = (0, 0.27, 0)", "least_direct_gap_eV": 0.44, "least_direct_gap_at": "near k = (0, 0.12, 0)", "band_gap_with_spin_orbit_eV": 0.06, "least_direct_gap_with_spin_orbit_eV": 0.39}, "structure": {"cell": {"a": 6.471, "b": 7.904, "c": 15.128, "beta": 107.49}, "sites": [["Ge", "4e", 0.25, 0.1251, 0.2504], ["Ta", "4e", 0.1439, 0.0335, 0.7497], ["Ta", "4e", 0.3562, 0.7164, 0.75], ["Te", "4e", 0.0567, 0.2426, 0.3815], ["Te", "4e", 0.127, 0.7405, 0.3812], ["Te", "4e", 0.373, 0.5089, 0.1184], ["Te", "4e", 0.4423, 0.0088, 0.119]], "relaxed_in": "r²SCAN+rVV10", "starting_structure": "a guess, made by putting other elements into another crystal's structure, and relaxing or resizing it with learned potentials"}, "ground_state": {"method": "r²SCAN+rVV10", "program": "dft", "energy_above_hull_meV_per_atom": 0, "band_gap_eV": 0.0, "band_gap_with_spin_orbit_eV": 0.0, "magnetic_order": "none"}, "notes_on_the_results": {"notes": ["At their nearest, the two edges' k-points lie 0.21 Å⁻¹ apart.", "In so narrow a gap the coupling may have inverted the bands, which this calculation doesn't check.", "The remaining notes are on the crystal's structure and ground state.", "The ground state's bands, in r²SCAN+rVV10, touch or overlap only slightly, and that functional can close a real gap."]}, "run_times": {"this_property": ["HSE06 single point with band energies, 13 runs (28 atoms): from 33 s (9 k-points, bands at 4 k-points) to 80 s (18 k-points, bands at 12 k-points) on 32 vCPUs (AMD EPYC), summing to 13 min.", "HSE06 single point, 2 runs (28 atoms): 38 s (18 k-points) and 54 s (16 k-points) on 32 vCPUs (AMD EPYC).", "HSE06 single point (28 atoms, 9 k-points): 34 s on 16 vCPUs (AMD EPYC).", "HSE06+SOC single point with band energies, 4 runs (28 atoms, 18 k-points): from 14 min (bands at 2 k-points) to 50 min (bands at 12 k-points) on 16 vCPUs, summing to 97 min.", "Together these used 34 vCPU-hours."]}}